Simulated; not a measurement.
{"formula": "ZnOs2O6", "space_group": "P4_2/mnm", "property": "magnetic ground state among collinear orders", "method": {"name": "r²SCAN", "program": "dft", "known_error": "On insulators without a U in our tests, it told rightly whether a magnet has a net moment or is an antiferromagnet in 124 of 135, missed measured ordered moments by 0.4 μB on average, and gave an order to 9 of 22 that really have none. Its competing phases and elements may have used any of our builds. Put on one zero, their energies agreed within 0.13 meV per atom in nine of ten, but about one magnetic run in fifty ended in another state."}, "notes": ["The moments are spins alone, and a site's is that within a sphere whose radius is about 0.4 of its atom's shortest bond. That holds only a third to three quarters of a 4d or 5d ion's spin.", "A label such as O2 counts that element's sites, in the structure's order.", "The values with spin–orbit coupling rest on a further run, with no atom moved and the spins started along c. All the others leave it out.", "The ground state's two gaps alone don't show whether spin–orbit coupling has inverted the bands.", "The magnetic orders were compared without spin–orbit coupling, which is strong on Os, and can change which is lowest."], "caution": "Some of these results are doubtful; see the notes after them.", "values": {"magnetic_order": "antiferromagnetic", "kind_of_order_is_decided_in_this_method": true, "net_moment_μB_per_formula_unit": 0.0, "site_moments_μB": {"Os": [1.02, -1.02], "O2": [0.05, -0.05]}, "with_spin_orbit": {"sizes_of_spin_moments_μB": {"Os": 0.95}}, "without_it_on_the_same_k_points": {"sizes_of_spin_moments_μB": {"Os": 1.02}}, "list_of_orders": [{"order": "the ground state's order (spins opposed in all of the Os–Os pairs at 3.14 Å and all at 3.55 Å)", "energy_meV_per_magnetic_atom": -46}, {"order": "spins opposed in none of the Os–Os pairs at 3.14 Å and all at 3.55 Å (0.7 μB on Os)", "energy_meV_per_magnetic_atom": -18.7}, {"order": "spins opposed in all of the Os–Os pairs at 3.14 Å and half at 3.55 Å (0.2 μB on Os)", "energy_meV_per_magnetic_atom": -1.1}, {"order": "no moments", "energy_meV_per_magnetic_atom": 0}]}, "structure": {"cell": {"a": 4.603, "c": 9.201}, "sites": [["Zn", "2a", 0, 0, 0], ["Os", "4e", 0, 0, 0.3297], ["O", "4f", 0.3177, 0.3177, 0], ["O", "8j", 0.2982, 0.2982, 0.3238]], "relaxed_in": "r²SCAN", "starting_structure": "a guess, made by putting other elements into another crystal's structure, and relaxing or resizing it with learned potentials"}, "ground_state": {"method": "r²SCAN", "program": "dft", "energy_above_hull_meV_per_atom": 0}, "notes_on_the_results": {"notes": ["By their coarse meshes of k-points, the list's energies can be several meV off.", "Spins are opposed in all of the Os–Os pairs at 3.13 Å and in all at 3.57 Å. The spins form alternating (001) layers, 1.5 to 3.1 Å apart.", "This is the lowest state found from 16 collinear starts. The list's distances and energies, per Os, are from rougher runs with fewer k-points, on the structure relaxed from parallel spins. With the two compared states relaxed and with the full k-points, this state lies 93 meV per Os below the state without moments.", "This order ends lower than in the list, after a relaxation that strains the crystal by up to 1.2%.", "Without a U, the gap in r²SCAN of a compound with moments on an open d shell can be several times too narrow."]}}